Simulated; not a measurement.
{"series": "Adsorption of O3 on metals with adsorbed O", "what_changes": "the metal, with its usual cover of O", "about": "These values are gathered from the members' own records, and the series may have further members that aren't given here. A pair of members is compared in the methods that have both. The methods disagree on it if two put it in opposite orders, each by more than any stated margin, and it's otherwise too close to tell if one is within that margin. Signs are counted likewise. A percentage is null where the mean size is within the margin. Agreement between methods doesn't show that they're right.", "quantities": [{"quantity": "adsorption energy, in eV", "methods_and_checks": ["Plane-wave PAW DFT, with one adsorbate in a periodic slab's cell. A learned potential proposed the poses, r²SCAN+rVV10 relaxed the best, and the other functionals took its lowest structure, which they relaxed again on metals and left as it was elsewhere, so another form may be lower in them. Each value is for the lowest structure found in which the adsorbate stays whole, counted from the clean slab and the free adsorbate, and is negative for binding. A member that reacted in every start, or in effect in its lowest structure, is missing. Reactions weren't searched for and no barrier was calculated, so a member with no remark on a lower product may be only metastable too. Members can also differ in their cell, as each one's coverage shows, and unlike surfaces in their slab's thickness and in how fully they're ended."], "members": [{"member": "Ru(0001), with a quarter layer of O in hcp hollows (2×2)", "note": "1.0 per nm²; O bonded to the surface's Ru at 1.95 Å; the search also met a lower product of a reaction, at -6.36 eV in r²SCAN+rVV10; its class is unchecked against measurements; its own record has a doubt", "r²SCAN+rVV10": -3.67}, {"member": "Ir(111), with a quarter layer of O in fcc hollows (2×2)", "note": "1.0 per nm²; O bonded to the surface's Ir at 1.94 Å; the search also met a lower product of a reaction, at -4.63 eV in r²SCAN+rVV10; its class is unchecked against measurements; its own record has a doubt", "r²SCAN+rVV10": -2.77}, {"member": "Pt(111), with a quarter layer of O in fcc hollows (2×2)", "note": "0.9 per nm²; O bonded to the surface's Pt at 2.01 Å, with 2 Pt–O bonds of the slab opened; the search also met a lower product of a reaction, at -2.54 eV in r²SCAN+rVV10; its class is unchecked against measurements", "r²SCAN+rVV10": -1.69, "rev-vdW-DF2": -1.36, "vdW-DF2": -1.26}]}]}